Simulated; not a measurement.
{"formula": "Y2Ti2SiO9", "space_group": "C2/m", "property": "band gap", "method": {"name": "HSE06, without phonons or spin–orbit coupling, but for the values that name the coupling", "program": "dft"}, "notes": ["HSE06's band edges were sought on its k-mesh, at points where the ground state's bands lie at or near their edges, and where its own levels pointed to a narrower gap. So a place that symmetry doesn't fix is usually taken from those bands, and is only rough.", "Coordinates of k are in the reciprocal axes of the conventional cell."], "values": {"band_gap_eV": 4.28, "gap_type": "indirect, but nearly direct", "valence_top_at": "near k = (0.21, 0.17, −0.29)", "conduction_bottom_at": "Γ", "least_direct_gap_eV": 4.3, "least_direct_gap_at": "Γ", "band_gap_with_spin_orbit_eV": 4.27}, "structure": {"cell": {"a": 16.474, "b": 5.674, "c": 7.399, "beta": 111.08}, "sites": [["Y", "4i", 0.1045, 0, 0.6714], ["Y", "4i", 0.2139, 0, 0.3085], ["Ti", "4g", 0, 0.2412, 0], ["Ti", "4i", 0.4165, 0, 0.5454], ["Si", "4i", 0.3313, 0, 0.0046], ["O", "4h", 0, 0.2698, 0.5], ["O", "4i", 0.0112, 0, 0.1815], ["O", "4i", 0.2316, 0, 0.8721], ["O", "4i", 0.3454, 0, 0.2329], ["O", "4i", 0.4794, 0, 0.8119], ["O", "8j", 0.1256, 0.2591, 0.0485], ["O", "8j", 0.1636, 0.2525, 0.4842]], "relaxed_in": "r²SCAN", "starting_structure": "a guess, made by putting other elements into another crystal's structure, and relaxing or resizing it with learned potentials"}, "ground_state": {"method": "r²SCAN", "program": "dft", "energy_above_hull_meV_per_atom": 45, "band_gap_eV": 3.08, "magnetic_order": "none"}, "notes_on_the_results": {"notes": ["The gap with spin–orbit coupling is HSE06's, less the 0.01 eV that the coupling takes from the gap in r²SCAN on this structure."], "on_the_method": {"known_error": "In our tests on 35 oxides of early transition metals to which it gave over 4 eV, HSE06's gap was always wider than the measured one, mostly an edge of absorption, by 1.0 eV on average."}}, "run_times": {"this_property": ["HSE06 single point with band energies (28 atoms, 16 k-points, bands at 5 k-points): 20 s on 16 vCPUs (AMD EPYC).", "r²SCAN+SOC single point with band energies (28 atoms, 36 k-points, with a search for the band edges over many further k-points): 23 s on 16 vCPUs (AMD EPYC).", "Together these used 11 vCPU-minutes.", "Of these, the runs added for a study of the band edges with spin–orbit coupling (methods run: r²SCAN+SOC) used 6.1 vCPU-minutes.", "A calculation may also rest on runs that weren't added for it."]}}